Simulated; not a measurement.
{"reaction": "Mo(CO)5 + PH3 → MoH(PH2)(CO)5", "what": "Oxidative addition in the gas: the metal inserts into the P–H bond of PH3.", "about": "One reaction of two uncharged molecules in the gas. The first is a precursor for atomic layer or chemical vapour deposition, a fragment of one or the product of its earlier exchanges, and the other a co-reactant, etchant, by-product or radical that it may meet. Such reactions run where doses overlap, and are only analogues of those on a surface. The reaction was listed by rule, so the same pair may react faster in another way, and its molecules may never have been made. Each is taken as a monomer, though some, such as BH3 and many of Al's, dimerise. Formulas show which atoms are joined, and no multiple bonds.", "method": {"program": "PySCF 2.15.1, in Gaussian basis sets with density fitting. Elements beyond Kr have scalar-relativistic core potentials, and lighter ones no relativity.", "search": "The learned potential OrbMol-v2 searched each molecule's shapes, conformers and spins. It sought the path from random guesses with the bonds half made, and by drawing the free molecules together, and followed each saddle down on both sides. Isomers of one complex are taken to interconvert freely.", "structures": "The lowest few forms of each molecule and the lowest path's saddles were relaxed in ωB97X-D3(BJ), in def2-TZVP with def2-SVP on C and H. So were that path's intermediates, and the reactants' complex and the deepest one where the potential binds them by over 34 kJ/mol, in one whole spin. That functional also gave the harmonic vibrations (by finite differences), the dipoles, the Mayer bond orders and the Hirshfeld charges, whose free atoms are spherical, spin-restricted Hartree–Fock ones.", "energies": "Single points on those structures in def2-TZVPD, with no counterpoise correction. ωB97M-V is the main method, and each molecule has the spin that is lowest in it. Open shells are unrestricted, and so is a singlet saddle, pair's complex or molecule with a partly filled d shell, where ωB97X-D3(BJ) finds that lower. Those states were tested for stability only in that functional, from which the others start. The d⁰ molecules of Cr, Ru and Os were tested too, unless a doubt says otherwise, but are taken as open shells only where all four functionals prefer that by 8 kJ/mol or more, since exact exchange favours it. Other singlet molecules are restricted and untested. r²SCAN has no exact exchange, and usually puts barriers too low. Spin–orbit coupling is left out, but for the levels of free O, OH and halogen atoms, which are from separate first-order PBE0 runs in our DFT code.", "CCSD(T)": "On restricted Hartree–Fock orbitals with a frozen core, in def2-TZVPP, plus MP2's change on going to def2-QZVPP. It isn't extrapolated to a complete basis. Transition metals' outer s and p shells, and the d shells of Ga to Br and In to I, are correlated in these valence bases with no counterpoise correction, which overbinds their saddles and complexes (by up to 26 kJ/mol, or 39%, in a few tests in MP2).", "thermal_terms": "Ideal gases at 1 bar, of rigid rotors with unscaled harmonic vibrations, each in one conformer. The entropy of modes under about 100 cm⁻¹ is damped by Grimme's formula. All the methods share these terms.", "rates": "Transition-state theory from the free reactants over each saddle, with Eckart's tunnelling. That is in series with their meeting, as hard spheres 5 Å across, and with the products' parting, by detailed balance with such a meeting (or for a single product, with its falling apart at kT/h). They're forward rates, in the limit of high pressure, with any complex in a steady state. An error of 10 kJ/mol changes one eightfold at 300 °C. The shared entropies' error can be tenfold too, and isn't in the spread."}, "known_errors": ["Against measurements on small molecules, ωB97M-V missed three of our five marks. Its reaction enthalpies are off by 7 kJ/mol on average (8%) in 27 cases with no transition metal, which passed, and by 20 (24%) in 14 with one, which missed. Its 16 rates of abstraction are off threefold on average, which passed. Its 12 other rates are off twentyfold, and their changes between like cases by 106%, which missed. The worst are its only two of transition metals: Ti(NMe2)4 with NH3 is ten million times too slow, for no known reason, and Fe(CO)4 with H2, which changes spin, 20,000 times too fast. Its 20 activation energies are off by 7 kJ/mol (42%), which missed. In that order CCSD(T), which lacks that Ti case, is off by 6%, 16%, elevenfold, eightfold and 21%. Four more cases have no calculated rate. Nearly all the rates are of silanes and germanes, and none is of Mo, W, Ru, Rh or Ir, nor of an exchange between centres, a silylation, an addition to an oxo or a transfer of O.", "In 47 random cases with a rate, most of them small, a separate search from other random starts gave one over ten times higher in 1 (2%), by 300,000 times, and over ten times lower in 2.", "DFT refines only the potential's lowest saddle for a stage, unless that fails. "], "molecules": {"Mo(CO)5": {"spin": "singlet", "charges_e": ["Mo +0.27"], "dipole_D": 2.78, "symmetry_number": 4}, "PH3": {"spin": "singlet", "reacting_bonds": ["P–H 1.42 Å, order 0.98"], "charges_e": ["P +0.02"], "dipole_D": 0.72, "symmetry_number": 3}, "MoH(PH2)(CO)5": {"spin": "singlet", "reacting_bonds": ["Mo–P 2.58 Å, order 0.88", "Mo–H 1.73 Å, order 0.68"], "charges_e": ["Mo +0.21"], "dipole_D": 1.33, "symmetry_number": 1}}, "the_parted_bond_in_the_product": "P–H 4.10 Å, order 0.00", "reaction_enthalpy_at_298_K_kJ_mol": {"ωB97M-V": -21.6, "PW6B95-D3(BJ)": -5.7, "PBE0-D3(BJ)": -15.7, "r²SCAN-D4": -10.5, "CCSD(T)": -20.1, "range": "15.9 kJ/mol, 108% of their mean size", "signs": "agree"}, "of_which_zero_point_kJ_mol": 2.0, "reaction_entropy_at_298_K_J_mol_K": -132.9, "ωB97M-V_reaction_free_energy_at_1_bar_kJ_mol": {"100 °C": 28.2, "200 °C": 41.5, "300 °C": 54.5, "400 °C": 67.3}, "paths": [{"whole_spin": "singlet", "tries": 128, "path": "The lowest found. A lower one may exist.", "stages": [{"no_barrier": "On the potential the free reactants can fall together into an intermediate with both the old and the new bonds with no barrier. ωB97X-D3(BJ) single points at 23 places on that approach, from +4 to -68 kJ/mol over those molecules in their lowest spins, show none over 4 kJ/mol, though one between two of them wouldn't show, and that functional and basis tend to bind more than ωB97M-V does."}, {"saddle_between": "an intermediate with both the old and the new bonds and the product, by descents in DFT", "imaginary_mode_cm-1": "148i", "enthalpy_over_the_free_reactants_at_298_K_kJ_mol": {"ωB97M-V": -6.3, "PW6B95-D3(BJ)": 8.6, "PBE0-D3(BJ)": -0.1, "r²SCAN-D4": 5.2, "CCSD(T)": -6.5, "range": "15.1 kJ/mol, of values near zero", "signs": "differ"}, "of_which_zero_point_kJ_mol": 2.2, "entropy_at_298_K_J_mol_K": -146.6, "parting": ["P–H 2.35 Å, order 0.11"], "forming": ["Mo–P 2.59 Å, order 0.87", "Mo–H 1.72 Å, order 0.67"], "other_bonds_between_the_two": ["C–H 1.81 Å, order 0.16"], "charge_on_the_first_reactants_atoms_e": 0.17, "structure_Å": "Mo 0.00 0.00 0.00; C -1.74 -0.70 -0.85; O -2.72 -1.09 -1.29; C 0.33 -1.73 1.06; O 0.56 -2.66 1.66; C 0.01 1.84 -0.92; O 0.06 2.87 -1.41; C 0.86 -0.87 -1.70; O 1.29 -1.35 -2.64; C -1.28 0.73 1.40; O -1.98 1.15 2.19; P 2.53 0.48 0.26; H 0.53 0.74 1.46; H 2.94 -0.72 0.90; H 3.04 0.05 -1.00"}], "lowest_complexes_found": [{"what": "the reactants' complex", "enthalpy_over_the_free_reactants_at_298_K_kJ_mol": {"ωB97M-V": -136.7, "PW6B95-D3(BJ)": -137.0, "PBE0-D3(BJ)": -147.3, "r²SCAN-D4": -138.3, "range": "10.6 kJ/mol, 8% of their mean size", "signs": "agree"}, "entropy_at_298_K_J_mol_K": -147.0, "parting": ["P–H 1.41 Å, order 0.94"], "forming": ["Mo–P 2.45 Å, order 0.76", "Mo–H 3.38 Å, order 0.00"], "charge_on_the_first_reactants_atoms_e": -0.16}, {"what": "an intermediate with both the old and the new bonds", "enthalpy_over_the_free_reactants_at_298_K_kJ_mol": {"ωB97M-V": -62.3, "PW6B95-D3(BJ)": -60.5, "PBE0-D3(BJ)": -65.3, "r²SCAN-D4": -62.8, "range": "4.8 kJ/mol, 8% of their mean size", "signs": "agree"}, "entropy_at_298_K_J_mol_K": -136.1, "parting": ["P–H 1.49 Å, order 0.74"], "forming": ["Mo–P 2.74 Å, order 0.40", "Mo–H 1.96 Å, order 0.21"], "charge_on_the_first_reactants_atoms_e": -0.05}]}], "rates": {"°C": [100, 200, 300, 400], "log10_rate_constant_cm3_per_molecule_and_s": {"ωB97M-V": [-13.2, -13.2, -13.2, -13.1], "PW6B95-D3(BJ)": [-15.3, -14.8, -14.5, -14.3], "PBE0-D3(BJ)": [-14.1, -13.9, -13.7, -13.6], "r²SCAN-D4": [-14.8, -14.5, -14.2, -14.0], "CCSD(T)": [-13.2, -13.2, -13.1, -13.1], "range": [2.1, 1.6, 1.4, 1.2]}, "ωB97M-V_log10_chance_per_collision": [-3.8, -3.9, -3.9, -3.8], "ωB97M-V_limited_at_300_°C_by": "a saddle", "ωB97M-V_tunnelling_factor_at_the_highest_saddle": [1.0, 1.0, 1.0, 1.0]}, "doubts": ["A single product has to lose its energy in collisions, so at a reactor's low pressure the rate can be far lower, or the product may fall apart in another way.", "Some of these results are doubtful; see the notes after them."], "notes_on_the_results": {"doubts": ["In ωB97X-D3(BJ) MoH(PH2)(CO)5 has a singlet form at least 44 kJ/mol lower, in which a new H–P bond has formed, so it may not last.", "Its highest saddle lies below the free reactants in electronic energy, where transition-state theory overstates the rate.", "At 100 °C and 1 bar a complex's free energy in ωB97M-V is 81 kJ/mol under both the free reactants' and the products'. So once collisions have cooled it the pair can be held there, and the products may come far more slowly than this rate, which counts only free reactants.", "The product's values are for its lowest isomer, whose new ligands are 143° apart. The path may end in a higher isomer that has them side by side, and no way between the two was sought."]}, "run_times": ["search over shapes, conformers and spins, with the learned potential OrbMol-v2, 3 runs (4 to 15 atoms): 14 to 89 s each on 4 vCPUs (AMD EPYC, Intel Xeon).", "ωB97X-D3(BJ) relaxations and vibrations, and single points in four functionals, in PySCF (11 atoms): 1,636 s on 8 vCPUs (AMD EPYC).", "ωB97X-D3(BJ) relaxations and vibrations, and single points in four functionals, in PySCF (4 atoms): 21 s on 4 vCPUs (AMD EPYC).", "ωB97X-D3(BJ) relaxations and vibrations, and single points in four functionals, in PySCF (15 atoms): 4,539 s on 16 vCPUs (AMD EPYC).", "search for a reaction's path, with the learned potential OrbMol-v2, 2 runs (15 atoms): 251 to 345 s each on 16 vCPUs (AMD EPYC, Intel Xeon).", "ωB97X-D3(BJ) single points along a path, in PySCF (15 atoms): 830 s on 16 vCPUs (AMD EPYC).", "ωB97X-D3(BJ) saddle search and vibrations, and single points in four functionals, in PySCF (15 atoms): 7,016 s on 16 vCPUs (AMD EPYC).", "ωB97X-D3(BJ) relaxation of a complex, its vibrations, and single points in four functionals, in PySCF, 2 runs (15 atoms): 1,502 to 1,800 s each on 16 vCPUs (AMD EPYC).", "CCSD(T) in a triple-zeta basis, and MP2 in that and a quadruple-zeta one, in PySCF, 3 runs (11 to 15 atoms): 2,305 to 14,157 s each on 32 vCPUs (AMD EPYC).", "CCSD(T) in a triple-zeta basis, and MP2 in that and a quadruple-zeta one, in PySCF (4 atoms): 7 s on 4 vCPUs (AMD EPYC)."]}